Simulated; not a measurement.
{"formula": "Mg2NiGe2", "space_group": "C2/m", "property": "orbital make-up of the electronic states", "method": {"name": "r²SCAN, with Löwdin's projections of the states", "program": "our DFT code", "known_error": "In our tests on 61 crystals, our DFT code and VASP agreed within 0.05 eV on a centre and 1 point on a share nine times in ten, but another choice of orbitals often changes a share by 10 to 60% of itself, and typically moves a centre by 0.1 eV, or by 0.3 for an early metal's d and 0.7 for a metal's p."}, "notes": ["Our DFT code projects the states on free atoms' orbitals, made orthogonal by Löwdin's method, and our own script averages over energy, so counts and shares are approximate.", "A shell's centre is the mean energy of the middle 80% of its filled states, over all its element's atoms, and its marks are the means around their 10% and 90% points. Its count includes its share of the bonds, so a formally empty shell has one too.", "Energies are from the Fermi level, and states are counted down to −12 eV, or −17 for Ge 4s and Ge 4p. A shell may have gaps between its marks, so its centre is a mean and needn't be a level. Weight in a distant band can pull a mark far out, and the centre too.", "Densities of states are of both spins, and are converged to about 5%, except beside narrow peaks and in dips. Those at the Fermi level are averaged over about 0.1 eV, so beside a steep edge they take in its tail.", "The rest of the states lies in shells that aren't named, such as most elements' outer s, or in no orbital, as between the atoms. Most metals' empty p shells aren't projected on, so their neighbours' counts and shares take in part of that weight."], "values": {"filled_shells": {"Ni 3d": {"electrons_per_atom": 9.0, "centre_eV": -2.28, "lower_mark_eV": -3.7, "upper_mark_eV": -1.2}, "Ge 4s": {"electrons_per_atom": 1.6, "centre_eV": -9.03, "lower_mark_eV": -11.2, "upper_mark_eV": -3.7}, "Ge 4p": {"electrons_per_atom": 3.6, "centre_eV": -3.45, "lower_mark_eV": -6.8, "upper_mark_eV": -0.9}}, "states_at_the_fermi_level_per_eV_per_atom": 0.3, "mean_states_per_eV_per_atom_in_ranges_from_the_fermi_level": {"−1.5 to 0 eV": 0.43, "−0.3 to 0 eV": 0.31, "0 to 0.3 eV": 0.31, "0 to 1.5 eV": 0.26}, "shares_at_the_fermi_level_percent": {"Ge 4p": 52, "Ni 3d": 27, "Ge 4s": 4, "the rest": 16}, "states_at_the_fermi_level_per_eV_per_atom_of_its_element": {"Ni 3d": 0.41, "Ge 4s": 0.032, "Ge 4p": 0.39}}, "structure": {"cell": {"a": 9.639, "b": 4.082, "c": 9.583, "beta": 117.08}, "sites": [["Mg", "4i", 0.0035, 0, 0.3296], ["Mg", "4i", 0.1874, 0, 0.1096], ["Ni", "4i", 0.2779, 0, 0.6485], ["Ge", "4i", 0.35, 0, 0.4362], ["Ge", "4i", 0.4788, 0, 0.1211]], "relaxed_in": "r²SCAN", "starting_structure": "a guess, made by putting other elements into a known structure and scaling its cell"}, "ground_state": {"method": "r²SCAN", "program": "our DFT code", "energy_above_hull_meV_per_atom": 37, "magnetic_order": "none"}, "notes_on_the_results": {"notes": ["Within 1.5 eV of the Fermi level the density of states, per eV and atom and averaged over about 0.1 eV, is highest (0.82) at the lower end of that range. Within 1.5 eV of the Fermi level it is lowest (0.23) at +0.80 eV.", "The remaining notes are on the crystal's structure and ground state.", "The crystal's relaxation began in space group P-1 with 10 atoms in the primitive cell, and ended within 0.03 Å of the higher symmetry of space group C2/m."]}, "run_times": {"this_property": ["Our DFT code, r²SCAN single point with density of states (10 atoms, 320 k-points, 2,016-point k-mesh for the density of states): 64 s on 16 vCPUs (AMD EPYC)."]}}